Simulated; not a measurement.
{"title": "Ga dissolved in Ti₂AlN", "series": ["Ga in conducting nitrides, between the sites", "Ga in conducting nitrides, on a metal's site", "Ga in conducting nitrides, on a non-metal's site", "Guests in Ti₂AlN, between the sites", "Guests in Ti₂AlN, on the Al site", "Guests in Ti₂AlN, on the N site", "Guests in Ti₂AlN, on the Ti site"], "method": "Plane-wave PAW DFT in our DFT code, in a neutral periodic cell of the ideal crystal, of fixed size, at 0 K, with no zero-point energy or spin–orbit coupling. The learned potential PET-OMat-S 1.0 proposed starting structures, and gives none of the values. r²SCAN relaxed them with quicker settings: a 2×2×2 k-mesh, a smearing of 0.2 eV, coarser grids, larger cores for a host's late metals, and plane waves that fade out around 390 eV. r²SCAN's energies are single points at those structures, on a 6×6×5 mesh (interpolated from a coarser one) with that cutoff at 510 eV and a search for lower electronic and magnetic states, and are extrapolated from a smearing of 0.1 eV to none. PBEsol, RPBE and optB86b-vdW gave single points on the coarse mesh, with spin only where r²SCAN has moments and with those structures stretched to each one's own lattice, and take r²SCAN's correction for the mesh.", "definitions": "A solution energy is that of putting one guest atom in the crystal, and is positive where that costs energy. The guest comes from orthorhombic (α) Ga. A removed host atom joins its own pure element (hexagonal close-packed Ti; face-centred cubic Al; N₂ gas), so energies for different sites aren't for one equilibrium. A relaxation volume is by how much the defect would swell the crystal at a fixed shape (which the bulk modulus also assumes), from the cell's pressure. The strain energy is roughly what that swelling would take off the solution energy, and hasn't been taken off.", "known_errors": "These solution energies haven't been checked against measurements. In tests, a final mesh 1.6 times as dense moved 9 solution energies by 0.03 eV on average (0.9% of their size, and 0.06 eV at most). Cells of twice the size moved 15 solution energies by 0.05 eV on average (1.4% of their size, and 0.19 eV at most). VASP in our DFT code's place moved 9 solution energies by 0.01 eV on average (0.3% of their size, and 0.03 eV at most).", "host": {"name": "Ti₂AlN", "structure": "layered MAX phase", "space_group": "P6_3/mmc (194)", "r²SCAN lattice constants, Å": [2.977, 2.977, 13.621], "r²SCAN bulk modulus, GPa": 167, "supercell": "128 sites, at least 11.91 Å from their images", "formation energy, eV per atom": {"r²SCAN": -1.3, "PBEsol": -1.29, "RPBE": -1.07, "optB86b-vdW": -1.28}, "r²SCAN mean Bader charges, e": {"Ti": 1.36, "Al": -0.84, "N": -1.88}}, "sites": {"on the Ti site": {"solution energy, eV": {"against pure Ti": {"r²SCAN": 3.24, "PBEsol": 3.15, "RPBE": 3.01, "optB86b-vdW": 3.13}}, "agreement": "r²SCAN, PBEsol, RPBE and optB86b-vdW put it from 3.01 to 3.24 eV, a spread of 7% of r²SCAN's value.", "in r²SCAN": {"guest's nearest atoms' distances, Å": {"N": [2.4, 2.41, 2.41], "Al": [2.62, 2.62, 2.62], "Ti": [2.97, 2.97, 2.97, 2.97, 2.97, 2.97]}, "guest's Bader charge, e": -0.46, "guest's Bader volume, Å³": 18.1, "guest's moment, μB": 0.0, "relaxation volume, Å³": 1.1, "those distances in the perfect crystal, Å": {"N": [2.08, 2.08, 2.08]}, "guest's distance from the site, Å": 0.43, "largest move of a host atom, Å": 0.12, "strain energy of the fixed cell, eV": 0.0, "atoms around the guest (x y z from it, Å)": "N -1.51 -0.87 1.65; N 1.51 -0.87 1.66; N 0.00 1.75 1.66; Al 1.57 0.91 -1.88; Al -1.57 0.91 -1.88; Al 0.00 -1.82 -1.88; Ti -1.47 -2.54 0.45; Ti -2.93 -0.01 0.45; Ti 1.48 -2.54 0.45; Ti -1.46 2.55 0.45; Ti 1.46 2.55 0.45; Ti 2.94 -0.01 0.45; Ti 1.47 0.85 2.75; Ti 0.00 -1.71 2.76; Ti -1.48 0.85 2.76"}}, "on the Al site": {"solution energy, eV": {"against pure Al": {"r²SCAN": -0.1, "PBEsol": -0.19, "RPBE": -0.09, "optB86b-vdW": -0.13}}, "agreement": "r²SCAN, PBEsol, RPBE and optB86b-vdW put it from -0.19 to -0.09 eV, a spread of 100% of r²SCAN's value.", "in r²SCAN": {"guest's nearest atoms' distances, Å": {"Ti": [2.81, 2.81, 2.82, 2.82, 2.82, 2.82], "Al": [2.99, 2.99, 2.99, 2.99, 2.99, 2.99]}, "guest's Bader charge, e": -1.23, "guest's Bader volume, Å³": 22.3, "guest's moment, μB": 0.0, "relaxation volume, Å³": -0.7, "those distances in the perfect crystal, Å": {"Ti": [2.82, 2.82, 2.82, 2.82, 2.82, 2.82], "Al": [2.98, 2.98, 2.98, 2.98, 2.98, 2.98]}, "guest's distance from the site, Å": 0.0, "largest move of a host atom, Å": 0.02, "strain energy of the fixed cell, eV": 0.0, "atoms around the guest (x y z from it, Å)": "Ti -1.48 -0.86 -2.23; Ti -1.49 -0.86 2.23; Ti 1.49 -0.86 2.23; Ti 0.00 1.72 2.23; Ti 0.00 1.72 -2.23; Ti 1.49 -0.86 -2.23; Al -1.49 -2.59 0.00; Al -2.99 0.01 0.00; Al 1.49 -2.59 0.00; Al -1.50 2.59 0.00; Al 2.99 0.01 0.00; Al 1.50 2.59 0.00"}}, "on the N site": {"solution energy, eV": {"against pure N": {"r²SCAN": 7.18, "PBEsol": 7.09, "RPBE": 6.32, "optB86b-vdW": 7.02}}, "agreement": "r²SCAN, PBEsol, RPBE and optB86b-vdW put it from 6.32 to 7.18 eV, a spread of 12% of r²SCAN's value.", "in r²SCAN": {"guest's nearest atoms' distances, Å": {"Ti": [2.32, 2.32, 2.32, 2.32, 2.32, 2.32]}, "guest's Bader charge, e": -1.38, "guest's Bader volume, Å³": 17.9, "guest's moment, μB": 0.0, "relaxation volume, Å³": 19.2, "those distances in the perfect crystal, Å": {"Ti": [2.08, 2.08, 2.08, 2.08, 2.08, 2.08]}, "guest's distance from the site, Å": 0.0, "largest move of a host atom, Å": 0.25, "strain energy of the fixed cell, eV": 0.12, "atoms around the guest (x y z from it, Å)": "Ti 1.68 -0.97 1.26; Ti 0.00 1.94 1.26; Ti 0.00 -1.94 -1.26; Ti -1.68 0.97 -1.26; Ti -1.68 -0.97 1.26; Ti 1.68 0.97 -1.26; N -1.51 2.62 0.00; N 1.51 -2.62 0.00; N -3.03 0.00 0.00; N -1.51 -2.62 0.00; N 3.03 0.00 0.00; N 1.51 2.62 0.00"}}, "added, as an interstitial": {"solution energy, eV": {"r²SCAN": 1.56, "PBEsol": 1.64, "RPBE": 1.73, "optB86b-vdW": 1.63}, "agreement": "r²SCAN, PBEsol, RPBE and optB86b-vdW put it from 1.56 to 1.73 eV, a spread of 11% of r²SCAN's value.", "in r²SCAN": {"form": "The guest lies off the sites, 1.71 Å from the nearest.", "guest's nearest atoms' distances, Å": {"Al": [2.28, 2.28, 2.29], "Ti": [2.76, 2.76, 2.76, 2.76, 2.76, 2.76]}, "guest's Bader charge, e": -2.54, "guest's Bader volume, Å³": 24.2, "guest's moment, μB": 0.0, "relaxation volume, Å³": 10.9, "atoms around the guest (x y z from it, Å)": "Al -1.96 1.17 0.00; Al 0.03 -2.28 0.00; Al 1.98 1.14 0.00; Ti -1.47 -0.85 2.17; Ti 0.01 1.71 2.16; Ti 1.48 -0.85 2.16; Ti -1.47 -0.85 -2.17; Ti 0.01 1.71 -2.17; Ti 1.48 -0.85 -2.17; N 0.01 0.01 3.39; N 0.01 0.00 -3.39", "strain energy of the fixed cell, eV": 0.04}}}, "run_times": ["r²SCAN relaxation of the perfect supercell, in our DFT code (128 atoms): 70 s on 16 vCPUs (AMD EPYC).", "r²SCAN single points at the full cutoff, on the fine mesh with a search for lower electronic states, and on the coarse mesh, in our DFT code (128 atoms): 373 s on 32 vCPUs (AMD EPYC).", "single points in PBEsol, RPBE, optB86b-vdW, in our DFT code (128 atoms): 147 s on 8 vCPUs (AMD EPYC).", "relaxations of a reference crystal or molecule in each functional, in our DFT code, 10 runs (1 to 8 atoms): 6 to 79 s each on 8 vCPUs (AMD EPYC, Intel Xeon).", "a search for single sites' forms with the learned potential PET-OMat-S 1.0, which only proposes structures, 3 runs (128 atoms): 76 to 85 s each on 4 vCPUs (AMD EPYC).", "r²SCAN relaxations of one site, in our DFT code, 3 runs (128 atoms): 110 to 213 s each on 8 vCPUs (AMD EPYC 9755, Intel Xeon Platinum 8488C).", "r²SCAN single points at the full cutoff, on the fine mesh with a search for lower electronic states, and on the coarse mesh, in our DFT code, 7 runs (128 to 129 atoms): 35 to 55 s each on one H100.", "single points in PBEsol, RPBE, optB86b-vdW, in our DFT code, 4 runs (128 to 129 atoms): 13 to 51 s each on one H100.", "a search for forms and paths with the learned potential PET-OMat-S 1.0, which only proposes structures (129 atoms): 1,028 s on 8 vCPUs (Intel Xeon).", "a stretch of the search for the lowest path, which is many r²SCAN relaxations and elastic bands, in our DFT code (129 atoms): 265 s on one H100."]}